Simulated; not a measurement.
{"reaction": "IrCp + CH3CH2I → Ir(C2H5)CpI", "what": "Oxidative addition in the gas: the metal inserts into the C–I bond of CH3CH2I.", "abbreviations": {"Cp": "cyclopentadienyl, C5H5"}, "about": "One reaction of two uncharged molecules in the gas. The first is a precursor for atomic layer or chemical vapour deposition, a fragment of one or the product of its earlier exchanges, and the other a co-reactant, etchant, by-product or radical that it may meet. Such reactions run where doses overlap, and are only analogues of those on a surface. The reaction was listed by rule, so the same pair may react faster in another way, and its molecules may never have been made. Each is taken as a monomer, though some, such as BH3 and many of Al's, dimerise. Formulas show which atoms are joined, and no multiple bonds.", "method": {"program": "PySCF 2.15.1, in Gaussian basis sets with density fitting. Elements beyond Kr have scalar-relativistic core potentials, and lighter ones no relativity.", "search": "The learned potential OrbMol-v2 searched each molecule's shapes, conformers and spins. It sought the path from random guesses with the bonds half made, and by drawing the free molecules together, and followed each saddle down on both sides. Isomers of one complex are taken to interconvert freely.", "structures": "The lowest few forms of each molecule and the lowest path's saddles were relaxed in ωB97X-D3(BJ), in def2-TZVP with def2-SVP on C and H. So were that path's intermediates, and the reactants' complex and the deepest one where the potential binds them by over 34 kJ/mol, in one whole spin. That functional also gave the harmonic vibrations (by finite differences), the dipoles, the Mayer bond orders and the Hirshfeld charges, whose free atoms are spherical, spin-restricted Hartree–Fock ones.", "energies": "Single points on those structures in def2-TZVPD, with no counterpoise correction. ωB97M-V is the main method, and each molecule has the spin that is lowest in it. Open shells are unrestricted, and so is a singlet saddle, pair's complex or molecule with a partly filled d shell, where ωB97X-D3(BJ) finds that lower. Those states were tested for stability only in that functional, from which the others start. The d⁰ molecules of Cr, Ru and Os were tested too, unless a doubt says otherwise, but are taken as open shells only where all four functionals prefer that by 8 kJ/mol or more, since exact exchange favours it. Other singlet molecules are restricted and untested. r²SCAN has no exact exchange, and usually puts barriers too low. Spin–orbit coupling is left out, but for the levels of free O, OH and halogen atoms, which are from separate first-order PBE0 runs in our DFT code.", "CCSD(T)": "On restricted Hartree–Fock orbitals with a frozen core, in def2-TZVPP, plus MP2's change on going to def2-QZVPP. It isn't extrapolated to a complete basis. Transition metals' outer s and p shells, and the d shells of Ga to Br and In to I, are correlated in these valence bases with no counterpoise correction, which overbinds their saddles and complexes (by up to 26 kJ/mol, or 39%, in a few tests in MP2).", "thermal_terms": "Ideal gases at 1 bar, of rigid rotors with unscaled harmonic vibrations, each in one conformer. The entropy of modes under about 100 cm⁻¹ is damped by Grimme's formula. All the methods share these terms.", "rates": "Transition-state theory from the free reactants over each saddle, with Eckart's tunnelling. That is in series with their meeting, as hard spheres 5 Å across, and with the products' parting, by detailed balance with such a meeting (or for a single product, with its falling apart at kT/h). They're forward rates, in the limit of high pressure, with any complex in a steady state. An error of 10 kJ/mol changes one eightfold at 300 °C. The shared entropies' error can be tenfold too, and isn't in the spread."}, "known_errors": ["Against measurements on small molecules, ωB97M-V missed three of our five marks. Its reaction enthalpies are off by 7 kJ/mol on average (8%) in 27 cases with no transition metal, which passed, and by 20 (24%) in 14 with one, which missed. Its 16 rates of abstraction are off threefold on average, which passed. Its 12 other rates are off twentyfold, and their changes between like cases by 106%, which missed. The worst are its only two of transition metals: Ti(NMe2)4 with NH3 is ten million times too slow, for no known reason, and Fe(CO)4 with H2, which changes spin, 20,000 times too fast. Its 20 activation energies are off by 7 kJ/mol (42%), which missed. In that order CCSD(T), which lacks that Ti case, is off by 6%, 16%, elevenfold, eightfold and 21%. Four more cases have no calculated rate. Nearly all the rates are of silanes and germanes, and none is of Mo, W, Ru, Rh or Ir, nor of an exchange between centres, a silylation, an addition to an oxo or a transfer of O.", "In 47 random cases with a rate, most of them small, a separate search from other random starts gave one over ten times higher in 1 (2%), by 300,000 times, and over ten times lower in 2.", "DFT refines only the potential's lowest saddle for a stage, unless that fails. "], "molecules": {"IrCp": {"spin": "triplet", "other_spins_over_it_kJ_mol": {"singlet, as one determinant that mixes spins (⟨S²⟩ is 1.03 in ωB97M-V), so the pure spin's gap can be twice this": {"ωB97M-V": 25.5, "PW6B95-D3(BJ)": 26.3, "PBE0-D3(BJ)": 30.0, "r²SCAN-D4": 35.9}}, "charges_e": ["Ir +0.05"], "dipole_D": 0.71, "symmetry_number": 1}, "CH3CH2I": {"spin": "singlet", "reacting_bonds": ["C–I 2.13 Å, order 1.03"], "charges_e": ["C -0.08"], "dipole_D": 1.91, "symmetry_number": 1}, "Ir(C2H5)CpI": {"search": "This form is from a further search, which started from a minimum that was met in seeking a path to it. It's 11 kJ/mol under the first search's in ωB97M-V, from which the path was sought.", "spin": "singlet", "reacting_bonds": ["Ir–C 2.06 Å, order 0.87", "Ir–I 2.63 Å, order 0.80"], "charges_e": ["Ir +0.14"], "dipole_D": 5.85, "symmetry_number": 1}}, "the_parted_bond_in_the_product": "C–I 3.29 Å, order 0.00", "reaction_enthalpy_at_298_K_kJ_mol": {"ωB97M-V": -382.6, "PW6B95-D3(BJ)": -384.4, "PBE0-D3(BJ)": -389.2, "r²SCAN-D4": -386.5, "CCSD(T)": -412.1, "range": "29.5 kJ/mol, 8% of their mean size", "signs": "agree"}, "of_which_zero_point_kJ_mol": 6.5, "reaction_entropy_at_298_K_J_mol_K": -208.2, "ωB97M-V_reaction_free_energy_at_1_bar_kJ_mol": {"100 °C": -304.6, "200 °C": -283.6, "300 °C": -262.6, "400 °C": -241.9}, "paths": [{"whole_spin": "singlet", "tries": 80, "path": "The lowest found. A lower one may exist.", "stages": [{"no_barrier": "On the potential the free reactants can fall together into the product with no barrier. ωB97X-D3(BJ) single points at 16 places on that approach, from +45 to -426 kJ/mol over those molecules in their lowest spins, show none over 4 kJ/mol, though one between two of them wouldn't show, and that functional and basis tend to bind more than ωB97M-V does."}]}, {"whole_spin": "triplet", "tries": 80, "path": "The lowest found. A lower one may exist.", "stages": [{"no_barrier": "On the potential the free reactants can fall together into the product with no barrier. ωB97X-D3(BJ) single points at 20 places on that approach, from -4 to -324 kJ/mol over those molecules in their lowest spins, show none over 4 kJ/mol, though one between two of them wouldn't show, and that functional and basis tend to bind more than ωB97M-V does."}], "lowest_complexes_found": [{"what": "the reactants' complex", "enthalpy_over_the_free_reactants_at_298_K_kJ_mol": {"ωB97M-V": -143.9, "PW6B95-D3(BJ)": -147.2, "PBE0-D3(BJ)": -155.0, "r²SCAN-D4": -155.6, "range": "11.7 kJ/mol, 8% of their mean size", "signs": "agree"}, "entropy_at_298_K_J_mol_K": -165.2, "parting": ["C–I 2.14 Å, order 0.97"], "forming": ["Ir–C 3.73 Å, order 0.03", "Ir–I 2.54 Å, order 0.73"], "charge_on_the_first_reactants_atoms_e": -0.21, "spin_on_them": 1.83}]}], "rates": {"whole_spin": "singlet", "no_saddle": "The methods enter only by the reaction's free energy, so their agreement says nothing of the rate's error.", "°C": [100, 200, 300, 400], "log10_rate_constant_cm3_per_molecule_and_s": {"hard spheres": [-9.6, -9.6, -9.6, -9.5]}, "ωB97M-V_log10_chance_per_collision": [0.0, 0.0, 0.0, 0.0], "ωB97M-V_limited_at_300_°C_by": "the reactants' meeting, so this is only a ceiling, and the need to line up can make the real rate far lower"}, "doubts": ["A single product has to lose its energy in collisions, so at a reactor's low pressure the rate can be far lower, or the product may fall apart in another way.", "An open 5d shell has strong spin–orbit coupling, which is left out, and can move these energies by tens of kJ/mol.", "Only side-on paths were sought, and none by attack on the carbon's back or by radicals.", "Some of these results are doubtful; see the notes after them."], "notes_on_the_results": {"doubts": ["The rate is the singlet path's, which the reactants in their lowest spins can reach only by a change of spin. That crossing wasn't calculated, and can make it far slower."]}, "run_times": ["search over shapes, conformers and spins, with the learned potential OrbMol-v2, 3 runs (8 to 19 atoms): 19 to 121 s each on 4 vCPUs (AMD EPYC, Intel Xeon).", "ωB97X-D3(BJ) relaxations and vibrations, and single points in four functionals, in PySCF, 2 runs (11 to 19 atoms): 1,081 to 3,564 s each on 8 vCPUs (AMD EPYC, Intel Xeon).", "ωB97X-D3(BJ) relaxations and vibrations, and single points in four functionals, in PySCF (8 atoms): 100 s on 4 vCPUs (AMD EPYC).", "search for a reaction's path, with the learned potential OrbMol-v2, 2 runs (19 atoms): 470 to 595 s each on 16 vCPUs (AMD EPYC).", "ωB97X-D3(BJ) single points along a path, in PySCF, 2 runs (19 atoms): 1,027 to 2,286 s each on 8 vCPUs (AMD EPYC).", "ωB97X-D3(BJ) relaxation of a complex, its vibrations, and single points in four functionals, in PySCF (19 atoms): 2,434 s on 8 vCPUs (AMD EPYC).", "CCSD(T) in a triple-zeta basis, and MP2 in that and a quadruple-zeta one, in PySCF (11 atoms): 4,381 s on 16 vCPUs (AMD EPYC).", "CCSD(T) in a triple-zeta basis, and MP2 in that and a quadruple-zeta one, in PySCF (8 atoms): 102 s on 8 vCPUs (AMD EPYC).", "ωB97X-D3(BJ) relaxations and vibrations, and single points in four functionals, in PySCF (19 atoms): 1,655 s on 16 vCPUs (AMD EPYC).", "CCSD(T) in a triple-zeta basis, and MP2 in that and a quadruple-zeta one, in PySCF (19 atoms): 11,503 s on 32 vCPUs (AMD EPYC)."]}